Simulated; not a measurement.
{"material": "P4/mmm TiAl(110) on I4/mmm Bi₂O₂Se(103)", "family": "metals on semiconductors and insulators", "design": {"substrate": "Bi2O2Se", "film": "TiAl", "fit": 1}, "method": "One abrupt interface between two stoichiometric slabs in vacuum, at 0 K, with the film strained to the substrate. Indices are on the axes of each space group's standard setting. Each crystal was relaxed beforehand in r²SCAN+rVV10 in VASP. The learned potential PET-MAD ranked its faces and endings, and with D3 chose the arrangement, and but for magnetic metals and some other magnets set the film's thinning and inner displacements and each slab's far face, which DFT holds as they are. r²SCAN+rVV10 in our DFT code (PAW, 480 eV, dipole correction) relaxed up to 6 Å on each side of the interface, and the same atoms of each slab alone, for up to three pairs of endings. The values are those of the pair with the highest work of separation less the cost of its two cuts, which is the potential's less what the bare slabs gain in DFT. Band edges are those of the unstrained bulk crystals in HSE06, plus any spin–orbit shift, lined up by the atoms' potentials in each slab's middle, and followed to the interface along any field there. The spin–orbit shifts of Bi₂O₂Se are HSE06's own, on that build. They're how far the whole zone's edges move, against the mean potential, when the coupling is turned on.", "check_against_measurements": {"summary": "The barriers were compared with published measurements on 249 pairs, whatever face was measured and with a pair's two barriers related by its measured gap, and were 0.45 eV off for electrons and 0.53 for holes (root mean square), with the largest misses on wide gaps. Their differences between two substrates under one metal beat predicting none, though for electrons only narrowly without the gaps of over 5 eV, but those between two metals on one substrate didn't: they were 0.44 eV off against 0.38, though 70% of those measured at 0.2 eV or more had the right sign. The works were compared with those of 62 pairs, mostly from liquid drops on ceramics or glass and then raised by 28% (the median by which the solid metals' calculated surface energies exceed their liquids' measured surface tensions), and were 0.76 J/m² too high on average, most of all on nitrides, SiC and diamond, and their differences were worse than predicting none (1.04 against 0.54 J/m²). The dipole is unchecked. Where two metals' barriers were calculated to differ by 0.65 eV or more, the measured difference was typically a third of that, so a ranking of metals is the calculation's, and may not hold in real contacts. The 25 electron barriers that were calculated at 0.6 eV or less, with 1.5 eV or more for holes, were 0.5 eV too low on average. About a fifth of the library was added after this comparison: most of its magnets, ordered alloys and semimetals, every crystal of over 24 atoms, and those with Pr, Nd or a noble gas. Eleven electron barriers with those metals, seven of them Cr's, were then 0.77 eV off, or 0.43 without Cr on BN, which was 2.2 eV too low. Three more were stopped unfinished.", "properties": {"electron barrier": {"bar": "missed, with an error in a change of substrate of 0.63 eV, against a bar of 0.40 and 1.31 for predicting no change", "least_change_taken_as_resolved": "0.65 eV"}, "hole barrier": {"bar": "missed, with an error in a change of substrate of 0.80 eV, against a bar of 0.40 and 1.71 for predicting no change", "least_change_taken_as_resolved": "0.8 eV"}}, "failed": {"a barrier's change between two metals on one substrate": "an error of 0.44 eV, against a bar of 0.40 and 0.38 for predicting no change", "work of separation": "an error in a change of 1.04 J/m², against a bar of 0.45 and 0.54 for predicting no change"}}, "known_limit": "Against measurements of liquid metals on crystals with a gap, this method's works of separation did worse than predicting no change. They are those of ideal, clean faces, and can be many times the measured ones, above all on diamond, SiC and nitrides. Our DFT code often warns that a k-mesh, which is shifted off Γ, lacks the crystal's symmetry. For 107 bulk crystals with that warning, the HSE06 gaps were within 0.1 eV of VASP's. Its effect on the slabs is untested.", "warnings": ["Nothing tests how far the two crystals would react in time, or whether this interface could be grown. Other faces, endings or oxygen contents can give very different values."], "caution": "Some of these results are doubtful; see the notes after them.", "substrate": {"formula": "Bi2O2Se", "space_group": "I4/mmm", "lattice_lengths_A": [3.884, 3.884, 12.224], "face": "(103)", "cells_in_the_ending": 1, "outer_planes_before_relaxing": "O, BiSe at 0.6 Å, Bi at 0.9 Å, O at 1.4 Å", "on_the_relaxed_bare_face": "each element's outermost atom lies at a depth of 0.0 Å for O, 0.6 Å for Bi and 0.8 Å for Se", "hse06_gap_eV": 0.86, "r2scan_rvv10_gap_without_spin_orbit_coupling_eV": 0.85, "spin_orbit_coupling_included": true, "bare_ionisation_energy_eV": 5.48, "bare_electron_affinity_eV": 4.62}, "film": {"formula": "TiAl", "space_group": "P4/mmm", "lattice_lengths_A": [2.806, 2.806, 4.061], "face": "(110)", "cells_in_the_ending": 1, "outer_planes_before_relaxing": "TiAl, TiAl at 2.0 Å", "on_the_relaxed_bare_face": "each element's outermost atom lies at a depth of 0.0 Å for Al and 0.0 Å for Ti", "note": "The lattice lengths are the unstrained crystal's, and the bare levels the strained film's.", "bare_work_function_eV": 4.19}, "fit": "4 cells of TiAl(110) on 2 of Bi₂O₂Se(103), with [1-10] along [010], in 65.6 Å² and 128 atoms; the film is strained by +4.0% and −2.1% in the plane and −0.7% along its normal", "values": {"electron_barrier_eV": null, "hole_barrier_eV": null, "work_of_separation_J_per_m2": 2.2, "shortest_distance_across_A": 1.87, "interface_dipole_eV": null}, "standard_errors": {"electron_barrier_eV": null, "hole_barrier_eV": null, "interface_dipole_eV": null}, "definitions": {"electron_barrier_eV": "The substrate's conduction edge less the Fermi level.", "hole_barrier_eV": "The Fermi level less the substrate's valence edge.", "work_of_separation_J_per_m2": "The energy to part the interface into two relaxed slabs, with the film still strained.", "shortest_distance_across_A": "The shortest distance between an atom of the substrate and one of the film.", "interface_dipole_eV": "How far joining raises the film's levels against the substrate's, from where a common vacuum level puts them.", "standard_errors": "Rough allowances for tied endings, a field in a slab, charge in r²SCAN's bands or a semimetal's gap on the k-mesh. They aren't statistical, and leave out the method's own error."}, "search": ["the learned potential PET-MAD, with D3's dispersion, relaxed 32 placings, and has a work of separation of 2.38 J/m² for this one", "Bi₂O₂Se ends, before relaxing and in one cell of its face, in O, BiSe at 0.6 Å, Bi at 0.9 Å, O at 1.4 Å", "TiAl ends, before relaxing and in one cell of its face, in TiAl, TiAl at 2.0 Å", "TiAl's (110) is (100) on the fcc-like axes that are often used for it"], "other_endings": [], "bonding": "shortest distance across 1.87 Å (Ti–O, the film's atom first); contacts within 1.17 times their covalent radii and 0.7 Å of both atoms' shortest: Ti–O 4.6 per nm² at 1.87–2.17 Å, Al–O 1.5 per nm² at 1.97 Å, Al–Se 1.5 per nm² at 2.44 Å, Ti–Se 4.6 per nm² at 2.66–2.68 Å, Al–Bi 4.6 per nm² at 2.76–2.91 Å, Ti–Bi 1.5 per nm² at 3.08 Å", "structure": {"cell_A": [[3.884, 0.0, 0.0], [0.0, 16.889, 0.0], [0.0, 0.0, 48.0]], "symbols": "O Bi Se Bi O O Bi Se Bi O O Bi Se Bi O O Bi Se Bi O O Bi Se Bi O O Bi Se Bi O O Bi Se Bi O O Bi Se Bi O O Bi Se Bi O O Bi Se Bi O O Bi Se Bi O O Bi Se Bi O O Bi Se Bi O O Bi Se Bi O O Bi Se Bi O O Bi Se Bi O Ti Al Ti Al Ti Al Ti Al Ti Al Ti Al Ti Al Ti Al Ti Al Ti Al Ti Al Ti Al Ti Al Ti Al Ti Al Ti Al Ti Al Ti Al Ti Al Ti Al Ti Al Ti Al Ti Al Ti Al", "substrate_atoms": 80, "positions_from_the_learned_potential_A": [[1.91, 6.69, 7.35], [1.92, 4.45, 7.88], [3.87, 1.99, 8.14], [3.8, 7.52, 8.18], [3.86, 5.38, 8.69], [1.93, 4.14, 10.07], [1.94, 1.85, 10.48], [1.97, 7.63, 10.71], [3.87, 4.98, 11.03], [3.88, 2.8, 11.5], [1.94, 1.41, 12.86], [3.88, 7.6, 13.4], [1.94, 4.96, 13.56], [3.88, 2.32, 13.73], [3.88, 0.07, 14.27], [3.88, 7.17, 15.67], [3.88, 4.92, 16.21], [1.94, 2.28, 16.37], [1.94, 8.08, 16.54], [1.94, 5.83, 17.08], [3.88, 4.49, 18.48], [3.88, 2.24, 19.02], [3.88, 8.04, 19.19], [1.94, 5.4, 19.35], [1.94, 3.15, 19.89], [3.88, 1.81, 21.29], [1.94, 8.0, 21.83], [3.88, 5.36, 22.0], [1.94, 2.72, 22.16], [1.94, 0.47, 22.7], [1.94, 7.58, 24.12], [1.94, 5.4, 24.63], [0.0, 2.48, 24.78], [1.94, 0.31, 24.9], [3.88, 6.2, 25.55], [1.94, 4.95, 26.87], [1.96, 2.26, 28.73], [0.01, 16.05, 29.04], [3.88, 5.64, 27.65], [1.94, 6.07, 30.15], [3.86, 15.13, 7.35], [3.86, 12.89, 7.88], [1.93, 10.44, 8.14], [1.86, 15.97, 8.18], [1.92, 13.82, 8.69], [3.88, 12.58, 10.07], [3.88, 10.29, 10.48], [0.03, 16.08, 10.71], [1.93, 13.43, 11.03], [1.93, 11.24, 11.5], [3.88, 9.85, 12.86], [1.94, 16.04, 13.4], [3.88, 13.4, 13.56], [1.94, 10.76, 13.73], [1.94, 8.51, 14.27], [1.94, 15.61, 15.67], [1.94, 13.36, 16.21], [3.88, 10.72, 16.37], [3.88, 16.53, 16.54], [3.88, 14.27, 17.08], [1.94, 12.93, 18.48], [1.94, 10.68, 19.02], [1.94, 16.49, 19.19], [3.88, 13.85, 19.35], [3.88, 11.59, 19.89], [1.94, 10.25, 21.29], [3.88, 16.44, 21.83], [1.94, 13.81, 22.0], [3.88, 11.17, 22.16], [3.88, 8.91, 22.7], [0.0, 16.04, 24.11], [0.01, 13.83, 24.59], [1.95, 10.91, 24.79], [3.88, 8.72, 24.91], [1.95, 14.62, 25.46], [0.01, 13.21, 26.82], [0.01, 10.46, 28.31], [1.96, 8.34, 27.99], [1.95, 14.0, 27.58], [1.94, 12.09, 28.87], [0.01, 12.5, 40.64], [1.96, 10.39, 40.65], [1.96, 12.5, 38.7], [0.02, 10.39, 38.72], [0.02, 12.5, 36.74], [1.96, 10.39, 36.75], [1.96, 12.49, 34.77], [0.02, 10.37, 34.76], [0.02, 12.46, 32.78], [1.96, 10.31, 32.83], [1.96, 12.28, 30.69], [0.01, 10.25, 31.07], [0.01, 8.28, 40.64], [1.96, 6.16, 40.65], [1.96, 8.28, 38.7], [0.02, 6.17, 38.72], [0.02, 8.28, 36.74], [1.96, 6.17, 36.75], [1.96, 8.28, 34.84], [0.02, 6.17, 34.84], [0.01, 8.17, 32.82], [1.96, 6.18, 32.97], [1.95, 8.14, 30.63], [0.02, 6.17, 31.02], [0.01, 4.06, 40.64], [1.96, 1.94, 40.65], [1.96, 4.05, 38.7], [0.02, 1.94, 38.72], [0.02, 4.06, 36.74], [1.96, 1.94, 36.75], [1.96, 4.04, 34.84], [0.02, 1.96, 34.78], [0.02, 4.12, 32.83], [1.96, 1.99, 32.82], [1.96, 4.23, 30.8], [0.01, 2.04, 30.89], [0.01, 16.72, 40.64], [1.96, 14.61, 40.65], [1.96, 16.72, 38.7], [0.02, 14.61, 38.72], [0.02, 16.72, 36.74], [1.96, 14.61, 36.75], [1.96, 16.73, 34.79], [0.01, 14.61, 34.75], [0.01, 16.77, 32.83], [1.96, 14.63, 32.76], [1.95, 16.76, 30.72], [0.01, 14.54, 30.96]], "relaxed_positions_A": [[1.91, 6.69, 7.35], [1.92, 4.45, 7.88], [3.87, 1.99, 8.14], [3.8, 7.52, 8.18], [3.86, 5.38, 8.69], [1.93, 4.14, 10.07], [1.94, 1.85, 10.48], [1.97, 7.63, 10.71], [3.87, 4.98, 11.03], [3.88, 2.8, 11.5], [1.94, 1.41, 12.86], [3.88, 7.6, 13.4], [1.94, 4.96, 13.56], [3.88, 2.32, 13.73], [3.88, 0.07, 14.27], [3.88, 7.17, 15.67], [3.88, 4.92, 16.21], [1.94, 2.28, 16.37], [1.94, 8.08, 16.54], [1.94, 5.83, 17.08], [3.88, 4.49, 18.48], [3.88, 2.24, 19.02], [3.88, 8.04, 19.19], [1.94, 5.4, 19.35], [1.94, 3.15, 19.89], [3.88, 1.81, 21.29], [1.94, 8.0, 21.83], [3.88, 5.36, 22.0], [1.94, 2.72, 22.16], [1.94, 0.47, 22.7], [1.94, 7.58, 24.12], [1.92, 5.41, 24.65], [-0.0, 2.47, 24.74], [1.94, 0.29, 24.9], [3.86, 6.2, 25.56], [1.91, 4.97, 26.86], [1.97, 2.24, 28.74], [0.02, 16.03, 29.01], [3.85, 5.64, 27.66], [1.8, 6.05, 30.11], [3.86, 15.13, 7.35], [3.86, 12.89, 7.88], [1.93, 10.44, 8.14], [1.86, 15.97, 8.18], [1.92, 13.82, 8.69], [3.88, 12.58, 10.07], [3.88, 10.29, 10.48], [0.03, 16.08, 10.71], [1.93, 13.43, 11.03], [1.93, 11.24, 11.5], [3.88, 9.85, 12.86], [1.94, 16.04, 13.4], [3.88, 13.4, 13.56], [1.94, 10.76, 13.73], [1.94, 8.51, 14.27], [1.94, 15.61, 15.67], [1.94, 13.36, 16.21], [3.88, 10.72, 16.37], [3.88, 16.53, 16.54], [3.88, 14.27, 17.08], [1.94, 12.93, 18.48], [1.94, 10.68, 19.02], [1.94, 16.49, 19.19], [3.88, 13.85, 19.35], [3.88, 11.59, 19.89], [1.94, 10.25, 21.29], [3.88, 16.44, 21.83], [1.94, 13.81, 22.0], [3.88, 11.17, 22.16], [3.88, 8.91, 22.7], [0.0, 16.04, 24.11], [0.01, 13.82, 24.61], [1.94, 10.92, 24.75], [3.88, 8.73, 24.91], [1.95, 14.62, 25.45], [0.01, 13.21, 26.82], [0.02, 10.52, 28.33], [1.97, 8.39, 28.01], [1.95, 13.99, 27.6], [1.96, 12.09, 28.88], [0.02, 12.49, 40.69], [1.97, 10.38, 40.7], [1.97, 12.49, 38.75], [0.03, 10.38, 38.78], [0.03, 12.49, 36.79], [1.97, 10.38, 36.8], [1.97, 12.48, 34.8], [0.02, 10.37, 34.8], [0.02, 12.48, 32.82], [1.97, 10.3, 32.84], [1.97, 12.32, 30.73], [0.03, 10.25, 31.08], [0.02, 8.27, 40.69], [1.97, 6.15, 40.7], [1.97, 8.27, 38.75], [0.03, 6.16, 38.78], [0.03, 8.27, 36.79], [1.97, 6.16, 36.8], [1.97, 8.27, 34.88], [0.03, 6.16, 34.87], [0.03, 8.16, 32.82], [1.98, 6.16, 33.0], [1.96, 8.13, 30.67], [0.08, 6.16, 31.07], [0.02, 4.05, 40.69], [1.97, 1.93, 40.7], [1.97, 4.04, 38.75], [0.03, 1.93, 38.78], [0.03, 4.04, 36.79], [1.97, 1.93, 36.8], [1.97, 4.03, 34.87], [0.02, 1.95, 34.8], [0.03, 4.1, 32.84], [1.97, 1.98, 32.82], [1.95, 4.21, 30.78], [0.02, 2.04, 30.9], [0.02, 16.71, 40.69], [1.97, 14.6, 40.7], [1.97, 16.71, 38.75], [0.03, 14.6, 38.78], [0.03, 16.71, 36.79], [1.97, 14.6, 36.8], [1.97, 16.73, 34.83], [0.02, 14.6, 34.78], [0.02, 16.75, 32.83], [1.97, 14.64, 32.78], [1.96, 16.74, 30.68], [0.02, 14.54, 30.95]], "largest_force_eV_per_A": 0.072}, "notes_on_the_results": {"warnings": ["The Fermi level has reached r²SCAN's own conduction band, whose carriers hold it back, so the barriers are less sure. The edges are read just behind the relaxed atoms.", "The joined cell has rearranged, moving an atom of O in Bi₂O₂Se by 3.5 Å, and another search could end elsewhere.", "The crystals have begun to react or mix, and the values include that. These atoms have lost at least half of their shortest bonds to their own crystal, and are bonded to the other: 1 Bi of Bi₂O₂Se (from O to Ti) and 1 O of Bi₂O₂Se (from Bi to Ti).", "The comparison with measurements had no search of the whole zone, and took every spin–orbit shift from r²SCAN, so it doesn't test how the edges of Bi₂O₂Se are found here."], "why_null": "Values of electron_barrier_eV, hole_barrier_eV and interface_dipole_eV that aren't known to be sound are left out."}, "run_times": ["structure search with the learned potential PET-MAD and D3 (128 atoms): 315 s on 16 vCPUs (AMD EPYC).", "r²SCAN+rVV10 potentials and edges of a bulk crystal in our DFT code (5 atoms): 5 s on 16 vCPUs (AMD EPYC).", "HSE06 band edges of a bulk crystal in our DFT code (5 atoms): 6 s on 16 vCPUs (AMD EPYC).", "r²SCAN+rVV10 relaxation of a slab in our DFT code, 3 runs (48 to 128 atoms): 50 to 433 s each on 16 vCPUs (AMD EPYC).", "r²SCAN+rVV10 single point of a slab in our DFT code, 3 runs (48 to 128 atoms): 20 to 266 s each on 16 vCPUs (AMD EPYC, Intel Xeon).", "HSE06 band edges of Bi₂O₂Se, at listed points and over the zone, in our DFT code (5 atoms): 14 s on 16 vCPUs (AMD EPYC).", "HSE06 band edges of Bi₂O₂Se over the zone, without and with spin–orbit coupling, each started from r²SCAN, in our DFT code (5 atoms): 34 s on 16 vCPUs (Intel Xeon)."]}